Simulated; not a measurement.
{"property": "nucleation of a metal on a surface: a small cluster, flat against heaped", "metal": "W", "atoms": 4, "substrate": "monolayer 1T-PtSe₂", "series": ["W clusters on monolayer 1T-PtSe₂, by the number of atoms", "Clusters of 4 atoms on monolayer 1T-PtSe₂, by the metal", "Clusters of 4 W atoms, by the substrate"], "slab": "It's one free-standing layer. Its cell has 48 atoms.", "method": "Plane-wave PAW DFT, with a dipole correction, a 2×2 k-mesh and 0.03 eV of Gaussian smearing, from which the energies are extrapolated to none. r²SCAN+rVV10 (cutoff 570 eV) chose the structures. PBEsol (420 eV) and rev-vdW-DF2 (420 eV) relaxed those again wherever they give a value, with no wider search. Each of these has its own lattice constant. HSE06+D3(BJ) (420 eV) gives single points on r²SCAN+rVV10's structures. In the DFT code each final energy had a search for lower electronic states with collinear spins, which doesn't try every magnetic order. There is no spin–orbit, zero-point or thermal term, and no vibrations were calculated. The free atom is in each method's lowest state, which needn't be the real atom's.", "search": "The learned potentials PET-MAD-S v1.6.0 and PET-OMat-S v1.0.0 (with D3) and a third one relaxed 450 random, grown and altered starts, and any that split or came within 4.3 Å of its periodic image was dropped. r²SCAN+rVV10 at 450 eV on a 1×1 k-mesh shifted off Γ began to relax 19 of their low structures, and went on with 7, of which 3 had the full settings. A potential also chose some of the relaxations' steps, but every structure here ends on DFT's own forces (at most 0.06 eV/Å, or 0.08 in the other relaxed methods).", "definitions": "A cluster is heaped if an atom sits on top of others, or stands over 1.2 Å above one and clearly further from the slab, so an upright one counts. Any other is called flat, and can be tilted, puckered or even three-dimensional. Either may be a saddle. One under which a bond of the slab has parted counts apart, as reacted. Reactions, alloying and defects weren't searched for. But for their difference, the energies are of the lower of flat and heaped, and a positive binding is a gain.", "known_errors": "This method missed our own marks against measurements. In r²SCAN+rVV10, dimers' binding on metals had a median error of 47% (0.09 eV; always guessing the measured median gives 34%), too strong in 6 of 14, with the right sign in 10 of 11 changes over 0.1 eV. Lone atoms' binding, nearly all on metals, had a median error of 26% (0.53 eV; always guessing the measured median gives 15%), too strong in 21 of 26, with the right sign in 48 of 62 changes over 0.1 eV. Whether the flat cluster of six is the lower gave the observed wetting in 50 of 59 pairs, and wrongly said 'wets' in 9 and 'does not wet' in 0, while guessing that metals alone are wetted gets 50. No nitride, silica or passivated face was among these. A search of twice the effort from another seed, on 25 random pairs of this sort, ended over 0.1 eV lower for 8 of 129 structures and as much higher for 1 (by at most 1.2 eV, or 11% of that one's binding against free atoms). It found 6 forms that the first hadn't, and missed 3. With a denser mesh (and a metal one layer thicker) or a wider sheet, the binding per atom of 12 clusters of four against free atoms moved by at most 0.09 eV (2%). Heaped less flat moved by at most 0.11 eV (10% of its mean size), but for one case whose new search missed the lowest heap, by 2.0 eV.", "doubts": ["Some of these results are doubtful; see the notes after them."], "note": "Its flat form's atoms differ in height by 1.2 Å, so that form isn't a level layer.", "energies_eV": {"heaped less flat, for the whole cluster (positive if flat is lower)": {"r²SCAN+rVV10": -0.75, "PBEsol": -0.84, "rev-vdW-DF2": -0.73, "HSE06+D3(BJ)": -0.48}, "binding per atom, against lone adatoms": {"r²SCAN+rVV10": -1.88, "PBEsol": -1.53, "rev-vdW-DF2": -1.68, "HSE06+D3(BJ)": -1.84}, "binding of the last atom, against a lone adatom": {"r²SCAN+rVV10": -0.71, "rev-vdW-DF2": -0.54}, "energy per atom over the bulk metal": {"r²SCAN+rVV10": 3.68, "PBEsol": 3.49, "rev-vdW-DF2": 3.36}, "binding per atom, against free atoms": {"r²SCAN+rVV10": 4.67, "PBEsol": 5.66, "rev-vdW-DF2": 5.37, "HSE06+D3(BJ)": 4.58}, "binding against two clusters, of 2 and 2 atoms": {"r²SCAN+rVV10": 5.06, "PBEsol": 5.75, "rev-vdW-DF2": 5.33, "HSE06+D3(BJ)": 4.37}}, "agreement_on_the_sign": {"heaped less flat, for the whole cluster (positive if flat is lower)": "all 4 methods agree", "binding per atom, against lone adatoms": "all 4 methods agree"}, "reacted_over_the_lowest_intact_in_r²SCAN+rVV10_eV": -8.02, "structures_in_r²SCAN+rVV10": {"surface_cell_ang": [[14.74, 0.0], [7.37, 12.76]], "flat": {"shape": "planar", "raised_atoms": 0, "distances_between_neighbours_ang": [2.35, 2.35, 2.39, 2.39, 2.79], "each_atom's_nearest_in_the_slab_ang": ["Se 2.62", "Se 2.41, Pt 2.73, Se 2.75, Se 2.75", "Se 2.47", "Se 2.62"], "heights_over_the_clean_slab's_highest_atom_but_H_ang": [2.16, 1.11, 2.29, 2.16], "largest_move_of_a_slab_atom_but_H_ang": 0.56, "bader_charge_e": 1.51, "atoms'_Hirshfeld_moments_muB": [0.2, 0.0, -0.2, 0.2], "moment_of_the_cell_muB": 0.0, "highest_filled_and_lowest_empty_level_on_the_mesh_from_the_vacuum_eV": [-4.28, -4.1], "binding_within_the_cluster_lifted_off_and_frozen_eV": 12.86, "binding_of_that_frozen_cluster_to_the_slab_eV": 5.06, "distance_to_its_periodic_image_ang": 11.0, "atoms_from_its_middle_ang": ["W -1.00 1.56 0.23", "W -1.02 -0.59 -0.82", "W 1.17 0.68 0.36", "W 0.85 -1.65 0.23"], "nearest_slab_atoms_ang": ["Se 0.77 0.45 -2.06", "Se -1.45 3.19 -1.78", "Se 2.04 -2.85 -1.78", "Pt -1.67 -0.96 -3.44", "Se -1.68 -2.99 -1.98", "Se -3.43 0.04 -1.98"]}, "heaped": {"shape": "three-dimensional", "raised_atoms": 2, "distances_between_neighbours_ang": [2.25, 2.48, 2.48, 2.5, 2.5, 2.91], "each_atom's_nearest_in_the_slab_ang": ["Se 2.42, Se 2.52, Se 2.66", "Se 2.42, Se 2.52, Se 2.66", "Se 3.59", "Se 3.25"], "heights_over_the_clean_slab's_highest_atom_but_H_ang": [1.35, 1.35, 2.93, 3.12], "largest_move_of_a_slab_atom_but_H_ang": 0.21, "bader_charge_e": 1.49, "atoms'_Hirshfeld_moments_muB": [0.0, 0.0, 0.0, 0.0], "moment_of_the_cell_muB": 0.0, "highest_filled_and_lowest_empty_level_on_the_mesh_from_the_vacuum_eV": [-4.2, -4.08], "binding_within_the_cluster_lifted_off_and_frozen_eV": 12.32, "binding_of_that_frozen_cluster_to_the_slab_eV": 6.35, "distance_to_its_periodic_image_ang": 11.8, "atoms_from_its_middle_ang": ["W 0.80 1.22 -0.84", "W -0.65 -1.30 -0.84", "W -1.04 0.60 0.74", "W 0.90 -0.52 0.93"], "nearest_slab_atoms_ang": ["Se 1.15 -0.66 -2.31", "Se -0.78 2.58 -2.25", "Se -2.63 -0.61 -2.25", "Se -0.85 -3.63 -2.10", "Se 2.72 2.55 -2.10", "Pt -0.85 -1.65 -3.71", "Pt 1.01 1.56 -3.71"]}, "reacted": {"shape": "three-dimensional", "distances_between_neighbours_ang": [2.54, 2.54, 2.54, 2.57, 2.57, 2.95], "each_atom's_nearest_in_the_slab_ang": ["Se 2.45, Se 2.50, Se 2.50", "Se 2.50, Pt 2.55, Se 2.65, Se 2.65, Pt 2.69, Pt 2.78", "Se 2.46, Pt 2.73, Pt 2.73", "Se 2.50, Pt 2.55, Se 2.65, Se 2.65, Pt 2.69, Pt 2.78"], "heights_over_the_clean_slab's_highest_atom_but_H_ang": [1.37, -0.68, 0.27, -0.68], "slab_bonds_parted": {"Pt–Se": 7}, "largest_move_of_a_slab_atom_but_H_ang": 2.72, "bader_charge_e": 3.79, "atoms'_Hirshfeld_moments_muB": [0.1, 0.1, 0.1, 0.1], "moment_of_the_cell_muB": 1.5, "work_function_eV": 4.96, "distance_to_its_periodic_image_ang": 11.8, "atoms_from_its_middle_ang": ["W -0.69 -0.40 1.30", "W -1.04 1.10 -0.75", "W 1.29 0.74 0.20", "W 0.44 -1.45 -0.75"], "nearest_slab_atoms_ang": ["Se 1.08 0.62 2.65", "Se -1.01 -2.82 0.76", "Se -2.95 0.53 0.76", "Pt -0.88 -0.51 -2.72", "Se 2.76 -2.58 -0.17", "Se -0.85 3.68 -0.17", "Se 1.35 -1.71 -3.22", "Se -0.81 2.03 -3.22", "Pt -2.72 2.93 -1.79", "Pt 1.18 -3.82 -1.79", "Pt 1.01 2.77 -1.61", "Pt 2.91 -0.51 -1.61", "Se 4.57 0.58 -0.12", "Se 2.79 3.67 -0.12"]}}, "states_in_HSE06+D3(BJ)": {"flat": {"moment_of_the_cell_muB": 0.0, "highest_filled_and_lowest_empty_level_on_the_mesh_from_the_vacuum_eV": [-4.36, -3.87]}, "heaped": {"moment_of_the_cell_muB": 0.0, "highest_filled_and_lowest_empty_level_on_the_mesh_from_the_vacuum_eV": [-4.24, -3.92]}, "clean slab": {"band_edges_from_the_vacuum_on_a_3x3_mesh_through_Gamma_eV": [-6.08, -4.12]}, "D3's_part_of_heaped_less_flat_which_can_jump_with_coordination_eV": 0.29}, "lone_adatom": {"binding_against_the_free_atom_eV": {"r²SCAN+rVV10": 6.55, "PBEsol": 7.19, "rev-vdW-DF2": 7.06, "HSE06+D3(BJ)": 6.42}, "in_r²SCAN+rVV10": {"each_atom's_nearest_in_the_slab_ang": ["Se 2.23, Pt 2.43, Pt 2.43, Pt 2.43"], "heights_over_the_clean_slab's_highest_atom_but_H_ang": [-0.31], "slab_bonds_parted": {"Pt–Se": 3}, "largest_move_of_a_slab_atom_but_H_ang": 1.92, "bader_charge_e": 1.45, "atoms'_Hirshfeld_moments_muB": [0.0], "moment_of_the_cell_muB": 0.0, "highest_filled_and_lowest_empty_level_on_the_mesh_from_the_vacuum_eV": [-5.82, -4.46]}}, "free_atom's_unpaired_electrons": {"r²SCAN+rVV10": 6.0, "PBEsol": 6.0, "rev-vdW-DF2": 6.0, "HSE06+D3(BJ)": 6.0}, "bulk_metal_cohesive_energy_eV": {"r²SCAN+rVV10": 8.35, "PBEsol": 9.14, "rev-vdW-DF2": 8.73}, "clean_slab_in_r²SCAN+rVV10": {"band_edges_from_the_vacuum_on_a_3x3_mesh_through_Gamma_eV": [-5.95, -4.36]}, "other_runs": "Those of the lone adatom, the clean slab and the other references are in this pair's record of two atoms, and each smaller cluster's in its own.", "notes_on_the_results": {"doubts": ["The lone adatom has reacted with the surface and this cluster hasn't, so its bindings against lone adatoms include the cost of undoing that, and don't say how atoms bind when they meet on the intact surface.", "No structure on an intact surface was found with 1 W, so the energies use the reacted one, and include its reaction.", "With 2, 3 and 4 W a reacted structure lies lower in r²SCAN+rVV10, so the intact ones that the energies use are only metastable."]}, "run_times": ["relaxations with a learned potential, and not DFT, 5 runs (52 atoms): 1 to 13 s each on one shared H100.", "search for a cluster's structures on the learned potential PET-MAD-S v1.6.0 (52 atoms): 238 s on 8 vCPUs (Intel Xeon).", "search for a cluster's structures on the learned potential PET-OMat-S v1.0.0 (52 atoms): 289 s on 8 vCPUs (Intel Xeon).", "r²SCAN+rVV10 points of a first look at a cluster, in the DFT code, 7 runs (52 atoms): 310 to 2,132 s each on 8 vCPUs (AMD EPYC, AMD EPYC 9755, Intel Xeon).", "r²SCAN+rVV10 points of a first look at a cluster (first steps chosen on PET-MAD-S v1.6.0, corrected to them), in the DFT code, 6 runs (52 atoms): 346 to 2,116 s each on 8 vCPUs (AMD EPYC, Intel Xeon).", "r²SCAN+rVV10 points of a first look at a cluster (first steps chosen on PET-OMat-S v1.0.0, corrected to them), in the DFT code, 6 runs (52 atoms): 322 to 2,386 s each on 8 vCPUs (AMD EPYC, AMD EPYC 9755, Intel Xeon).", "r²SCAN+rVV10 points that relax a cluster, in the DFT code, 4 runs (52 atoms): 313 to 676 s each on 8 vCPUs (AMD EPYC 9755, Intel Xeon).", "r²SCAN+rVV10 points that relax a cluster (first steps chosen on PET-MAD-S v1.6.0, corrected to them), in the DFT code, 2 runs (52 atoms): 212 to 2,032 s each on 8 vCPUs (AMD EPYC 9755, Intel Xeon).", "r²SCAN+rVV10 points that relax a cluster (first steps chosen on PET-OMat-S v1.0.0, corrected to them), in the DFT code (52 atoms): 409 s on 8 vCPUs (AMD EPYC 9755).", "r²SCAN+rVV10 points that relax a cluster, with the search for lower states, in the DFT code, 2 runs (52 atoms): 3,446 to 3,455 s each on 16 vCPUs (AMD EPYC 9755, Intel Xeon).", "r²SCAN+rVV10 points that relax a cluster, with the search for lower states (first steps chosen on PET-OMat-S v1.0.0, corrected to them), in the DFT code (52 atoms): 919 s on 16 vCPUs (AMD EPYC).", "PBEsol points that relax a cluster, with the search for lower states, in the DFT code (52 atoms): 611 s on 16 vCPUs (AMD EPYC 9755).", "rev-vdW-DF2 points that relax a cluster, with the search for lower states, in the DFT code (52 atoms): 326 s on 16 vCPUs (Intel Xeon).", "HSE06+D3(BJ) single point of a cluster on its slab, with the search for lower states, in the DFT code, 2 runs (52 atoms): 4,169 to 4,361 s each on 32 vCPUs (AMD EPYC 9755).", "r²SCAN+rVV10 single points of a cluster lifted off its slab, with the search for lower states, in the DFT code, 2 runs (4 atoms): 330 to 754 s each on 8 vCPUs (AMD EPYC 9755).", "PBEsol points that relax a cluster, with the search for lower states (first steps chosen on PET-OMat-S v1.0.0, corrected to them), in the DFT code (52 atoms): 261 s on 16 vCPUs (AMD EPYC).", "rev-vdW-DF2 points that relax a cluster, with the search for lower states (first steps chosen on PET-OMat-S v1.0.0, corrected to them), in the DFT code (52 atoms): 620 s on 16 vCPUs (Intel Xeon)."]}